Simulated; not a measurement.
{"film": "amorphous InGaZnO₄ (cooled at 3 K/ps)", "defect": "an oxygen vacancy", "series": "Oxygen vacancies in amorphous InGaZnO₄ (cooled at 3 K/ps), from site to site", "method": "Plane-wave PAW DFT in our DFT code, at the one k-point (¼, ¼, ¼) and at the film's own fixed lattice. r²SCAN found the structures, with the middle of a smooth cutoff at 330 eV in the searches and then at 540 eV. HSE06, DD-PBE0 and HISS are single points at those structures, at 510 eV. DD-PBE0 has 1/ε∞ = 0.275 of exact exchange, by the film's calculated ε∞, and HISS is a double range-separated hybrid. An even number of electrons was relaxed without spin, and then tested for a lower magnetic state in r²SCAN, but in the hybrids only at saddles with a narrow gap. \"HSE06, relaxed\" is no single point, but has each structure converged again in HSE06. At each charge DFT relaxed starting structures about the site, and for a full shell that stayed there a learned potential proposed more. The lowest form at the site was taken, which needn't be the lowest in the cell. Where hops were searched, it then settled, step by step, into any lower minimum that it reaches with its electrons kept, either over less than 0.2 eV or, if that minimum is no hop away, by a way no higher than its lowest hop. Values are for the settled form unless they say otherwise. A vacancy lies at that O site of the perfect film which is left over when all O are matched to those by the least movement, so it can move while trapped electrons stay on some of the same metals. An ionised one often settles at another site, and its main level then includes that move. Annealing, which wasn't done, would let an ionised one find lower sites and the glass close up further about it, and so raise its levels. A hop moves an O or H by over 1.5 Å to another site, or changes what an H is bonded to. It keeps any trapped electrons at every minimum and saddle on its way, and in r²SCAN has a barrier back of at least 0.15 eV. Its barrier is r²SCAN's highest saddle over the start, with no zero-point energy or correction for images. Where it has several, those within 0.1 eV of that one were tested too, and some lower ones, as where its prefactor is large. Its rate adds the waiting time over any of them that lengthens the wait by a quarter or more in some method. An untested one may still be the slowest. A rate is along that one way, and counts no time in any minimum but the start. A hop's end may fall further. A single hop may be undone, so these aren't the activation energies of diffusion. Climbing-image nudged elastic bands (NEBs) ran towards the likeliest neighbouring minima. A saddle was sought at each hump, and any that converged was relaxed down both sides, until saddles, or NEBs with no hump, joined the two ends, or a few rounds had run. The lowest hops found are given, with each sort of end in turn. Rates are from harmonic transition-state theory with quantum modes and no thermal expansion, times Skodje and Truhlar's tunnelling factor for a parabolic barrier. A prefactor is one saddle's rate divided by exp(−barrier/kT), so it includes the zero-point energy, which the barrier leaves out. Every method's rate has r²SCAN's prefactor, in which any other mode within 15 cm⁻¹ of zero counts as 15. The modes are the whole cell's, at the lower cutoff. Structures and charges are r²SCAN's. In, Ga and Zn count as bonded to O within 2.65, 2.35 and 2.5 Å, and to H within 2.45, 2.2 and 2.25. A bond to O is broken or made if it passes that by 0.15 Å on both sides. Coordinates are in Å from the O, the vacant site, the H or the middle of two H.", "film's_making": "The film is modelled by 8 cubic, periodic and stoichiometric cells of 168 atoms, with no surface and no hydrogen of their own. A learned potential cooled each from a melt, at 3 K/ps from 1,900 to 700 K, at no pressure. r²SCAN relaxed the cells to zero pressure, though a cube keeps a shear stress of about 1 GPa, and aged them: it put a vacancy (neutral, and +2) or a proton at each O, or a hydride beside each metal atom, relaxed, undid that and relaxed again, and kept any form that was over 0.04 eV lower with no O–O or metal–metal bond. A wider search can still find lower ones. A sputtered or ALD film isn't made so, and its structure may differ.", "known_errors": "At 34 sites r²SCAN's search was repeated with twice the effort and another seed. Of their 50 lowest barriers, 37 stayed within 0.05 eV. The rest moved by a median of 24%, and three several-fold, mostly as the defect began in another form. At the full cutoff and with opposite finite differences, 12 hops' r²SCAN prefactors moved by 0.08 of a decade (root mean square; 20%), but the harmonic approximation itself wasn't tested. Converged again in cells eight times as large, in r²SCAN at the lower cutoff, 61 barriers moved by 0.10 eV (root mean square; 12% of their mean), and most where the defect rearranges the film widely. Nine more had saddles whose filled level lay over r²SCAN's conduction edge or within 0.3 eV of it, and at least four of those ionised. Even with their electrons kept at the defect, the nine fell by 25% on average (17% in HSE06 at those structures), and two by over 75%. At the same structures, 31 r²SCAN barriers differed in VASP by 0.05 eV (root mean square; 6%). Against the RPA at the same structures, 36 barriers of defects with H were on average 12% lower in r²SCAN, and 7 to 8% in HSE06 and DD-PBE0, while HISS's scattered by 12%. For 24 of bare vacancies, the root mean square difference was 5% in HSE06 and DD-PBE0, 10% in r²SCAN and 14% in HISS. ", "lab_check": "We found no measured barrier or rate that is known to be this defect's, so these values are unchecked. Models of films' anneals and transistors' drift that were built on like calculations have missed their tests against measurements.", "cell": {"atoms": "In24 Ga24 Zn24 O96", "side_Å": 12.9, "film's_density_g/cm³": 5.88}, "site": "cell 7, site 105 (In2Ga), an O that was chosen at random, apart from its cell's others", "charges": [{"charge": "+2", "start": {"vacant_O_site_in_the_perfect_film,_which_isn't_the_chosen_one": {"its_metals_(and_how_many_O_each_has)": "Ga at 1.82 Å (4 O), Zn at 1.90 Å (4 O), Zn at 1.94 Å (4 O)", "Bader_charge_e": -1.3, "electron's_potential_energy_over_the_mean_at_O_eV": 0.43}}, "search": "40 relaxations at neighbouring places, 167 NEBs and 185 saddles, after pooling with another search in this cell", "hops": [{"hop": "the vacancy moves", "saddles_on_the_way": 4, "at_the_highest": "a rearrangement on the way", "film's_change": {"furthest_move": "O by 2.05 Å", "move_over_0.5_Å": "7 O, 2 Zn and 1 Ga", "bonds_broken": "2 In–O, 2 Ga–O and 4 Zn–O", "bonds_made": "3 In–O, 1 Ga–O and 4 Zn–O"}, "saddle": {"its_unstable_mode_moves_most": "O", "moving_O's_metals": "Ga at 1.82 Å (4 O), Zn at 1.98 Å (4 O), In at 2.18 Å (6 O)", "atoms_within_3.5_Å_of_the_moving_O_xyz": "O 0.00 0.00 0.00; Ga -0.04 0.92 -1.57; Zn 1.60 -0.92 0.72; In -2.04 0.28 0.72; O -1.59 1.90 -1.23; O -2.29 -1.47 -0.56; O 1.50 0.23 2.35; Ga -1.34 -1.60 -2.06; O -0.59 -0.21 -2.93; O -1.27 1.40 2.33; In 0.55 2.29 1.90; O 1.45 1.76 -2.03; O -1.71 -1.29 2.23; Zn -1.40 -2.66 0.86; O 0.82 -2.74 1.30; O 3.19 -0.12 -0.10; In -0.22 -0.35 3.39", "imaginary_wavenumber_cm⁻¹": 69}, "end": {"metals_about_the_emptied_site": "InGa2Zn"}, "end_over_the_start_eV": {"r²SCAN": 0.87, "HSE06": 0.8, "DD-PBE0": 0.8, "HISS": 0.8, "HSE06, relaxed": 0.79}, "barrier's_range_across_methods": {"eV": 0.06, "percent_of_their_mean": 5}, "zero-point_change_eV": 0.0, "other_saddles_that_slow_it": [{"over_r²SCAN's_highest_eV": {"r²SCAN": -0.03, "HSE06": -0.03, "DD-PBE0": -0.04, "HISS": -0.06}, "imaginary_wavenumber_cm⁻¹": 37, "zero-point_change_eV": 0.01, "prefactor_THz": {"100 °C": 18.0, "250 °C": 22.0, "400 °C": 24.0}}, {"over_r²SCAN's_highest_eV": {"r²SCAN": -0.04, "HSE06": -0.02, "DD-PBE0": -0.02, "HISS": 0.0}, "imaginary_wavenumber_cm⁻¹": 55, "zero-point_change_eV": -0.02, "prefactor_THz": {"100 °C": 47.0, "250 °C": 52.0, "400 °C": 54.0}}], "rates": {"100 °C": {"prefactor_THz": 15.0, "log10_of_the_rate_per_second": {"r²SCAN": -3.2, "HSE06": -2.7, "DD-PBE0": -2.6, "HISS": -2.4, "HSE06, relaxed": -2.7}, "range_in_decades": 0.8}, "250 °C": {"prefactor_THz": 18.0, "log10_of_the_rate_per_second": {"r²SCAN": 1.5, "HSE06": 1.9, "DD-PBE0": 1.9, "HISS": 2.0, "HSE06, relaxed": 1.8}, "range_in_decades": 0.5}, "400 °C": {"prefactor_THz": 19.0, "log10_of_the_rate_per_second": {"r²SCAN": 4.1, "HSE06": 4.4, "DD-PBE0": 4.4, "HISS": 4.5, "HSE06, relaxed": 4.3}, "range_in_decades": 0.4}}, "notes": ["Its rates count the other saddles given too, while the barrier and the prefactor beside them are those of r²SCAN's highest alone. A height over it is from single points at both saddles, as the search left them, with spin tested only at a narrow gap. Relaxed HSE06 takes HSE06's."]}, {"hop": "the vacancy moves", "saddles_on_the_way": 5, "at_the_highest": "a rearrangement on the way", "film's_change": {"furthest_move": "Ga by 1.91 Å", "move_over_0.5_Å": "3 Ga, 7 O and 2 Zn", "bonds_broken": "3 Ga–O and 2 Zn–O", "bonds_made": "1 In–O, 3 Ga–O and 5 Zn–O"}, "saddle": {"its_unstable_mode_moves_most": "Ga", "moving_O's_metals": "Ga at 1.90 Å (4 O), Zn at 1.96 Å (4 O), Zn at 1.97 Å (4 O)", "imaginary_wavenumber_cm⁻¹": 98}, "end": {"metals_about_the_emptied_site": "InGaZn2"}, "end_over_the_start_eV": {"r²SCAN": 1.1, "HSE06": 1.07, "DD-PBE0": 1.07, "HISS": 1.04, "HSE06, relaxed": 1.07}, "barrier_eV": {"r²SCAN": 1.36, "HSE06": 1.36, "DD-PBE0": 1.39, "HISS": 1.44, "HSE06, relaxed": 1.37}, "barrier's_range_across_methods": {"eV": 0.08, "percent_of_their_mean": 6}, "zero-point_change_eV": -0.05, "rates": {"100 °C": {"prefactor_THz": 280.0, "log10_of_the_rate_per_second": {"r²SCAN": -3.9, "HSE06": -4.0, "DD-PBE0": -4.3, "HISS": -5.0, "HSE06, relaxed": -4.1}, "range_in_decades": 1.1}, "250 °C": {"prefactor_THz": 270.0, "log10_of_the_rate_per_second": {"r²SCAN": 1.3, "HSE06": 1.3, "DD-PBE0": 1.1, "HISS": 0.6}, "range_in_decades": 0.8}, "400 °C": {"prefactor_THz": 270.0, "log10_of_the_rate_per_second": {"r²SCAN": 4.3, "HSE06": 4.2, "DD-PBE0": 4.0, "HISS": 3.7, "HSE06, relaxed": 4.2}, "range_in_decades": 0.6}}}, {"hop": "the vacancy moves", "saddles_on_the_way": 5, "at_the_highest": "a rearrangement on the way", "film's_change": {"furthest_move": "O by 3.37 Å", "move_over_0.5_Å": "8 O, 1 Ga, 1 Zn and 1 In", "bonds_broken": "1 In–O, 2 Ga–O and 6 Zn–O", "bonds_made": "2 In–O and 5 Zn–O"}, "saddle": {"its_unstable_mode_moves_most": "Zn", "moving_O's_metals": "Ga at 1.76 Å (3 O), Zn at 1.95 Å (4 O), Zn at 2.07 Å (4 O)", "imaginary_wavenumber_cm⁻¹": 54}, "end": {"metals_about_the_emptied_site": "InGaZn"}, "end_over_the_start_eV": {"r²SCAN": 1.23, "HSE06": 1.33, "DD-PBE0": 1.35, "HISS": 1.34, "HSE06, relaxed": 1.32}, "barrier_eV": {"r²SCAN": 1.39, "HSE06": 1.46, "DD-PBE0": 1.46, "HISS": 1.42, "HSE06, relaxed": 1.42}, "barrier's_range_across_methods": {"eV": 0.07, "percent_of_their_mean": 5}, "zero-point_change_eV": -0.02, "other_saddles_that_slow_it": [{"over_r²SCAN's_highest_eV": {"r²SCAN": -0.01, "HSE06": -0.01, "DD-PBE0": -0.01, "HISS": 0.01}, "imaginary_wavenumber_cm⁻¹": 45, "zero-point_change_eV": -0.01, "prefactor_THz": {"100 °C": 48.0, "250 °C": 55.0, "400 °C": 59.0}}], "rates": {"100 °C": {"prefactor_THz": 98.0, "log10_of_the_rate_per_second": {"r²SCAN": -5.2, "HSE06": -6.1, "DD-PBE0": -6.2, "HISS": -5.8, "HSE06, relaxed": -5.6}, "range_in_decades": 1.0}, "250 °C": {"prefactor_THz": 110.0, "log10_of_the_rate_per_second": {"r²SCAN": 0.2, "HSE06": -0.4, "DD-PBE0": -0.5, "HISS": -0.2, "HSE06, relaxed": -0.1}, "range_in_decades": 0.7}, "400 °C": {"prefactor_THz": 120.0, "log10_of_the_rate_per_second": {"r²SCAN": 3.2, "HSE06": 2.7, "DD-PBE0": 2.7, "HISS": 2.9, "HSE06, relaxed": 3.0}, "range_in_decades": 0.5}}, "notes": ["Its rates count the other saddle given too, while the barrier and the prefactor beside them are those of r²SCAN's highest alone. A height over it is from single points at both saddles, as the search left them, with spin tested only at a narrow gap. Relaxed HSE06 takes HSE06's."]}]}, {"charge": "0", "start": {"vacant_O_site_in_the_perfect_film": {"its_metals_(and_how_many_O_each_has)": "Ga at 1.80 Å (4 O), In at 2.07 Å (5 O), In at 2.16 Å (6 O)", "Bader_charge_e": -1.3, "electron's_potential_energy_over_the_mean_at_O_eV": 0.09}, "trapped_electrons": {"of_the_highest_filled_level": "Ga with 3 O has 22% (and gains 0.68 e), In with 5 O has 15% (and gains 0.47 e)", "closest_of_those_metals": "Ga–In at 2.62 Å, against 3.27 in the perfect film"}}, "search": "13 relaxations at neighbouring places, 10 NEBs and 11 saddles", "ionising": "It can give electrons to the conduction band. In r²SCAN the lowest such way found has its top 1.84 eV over the start. That is only an upper bound, and has no rate, since the band lies well over its true edge at this k-point.", "hops": [{"hop": "the vacancy moves", "saddles_on_the_way": 1, "film's_change": {"furthest_move": "O by 2.40 Å", "move_over_0.5_Å": "1 O and 1 In", "bonds_broken": "2 In–O, 1 Ga–O and 1 Zn–O", "bonds_made": "1 In–O and 1 Ga–O"}, "saddle": {"its_unstable_mode_moves_most": "O", "moving_O's_metals": "Ga at 1.93 Å (4 O), In at 2.20 Å (5 O), In at 2.29 Å (5 O)", "imaginary_wavenumber_cm⁻¹": 232}, "end": {"trapped_electrons": {"of_the_highest_filled_level": "Ga with 3 O has 26% (and gains 0.78 e), In with 5 O has 14% (and gains 0.40 e)", "closest_of_those_metals": "Ga–In at 2.91 Å, against 3.63 in the perfect film"}, "metals_about_the_emptied_site": "In2Ga"}, "end_over_the_start_eV": {"r²SCAN": 0.15, "HSE06": 0.29, "DD-PBE0": 0.32, "HISS": 0.45, "HSE06, relaxed": 0.3}, "barrier's_range_across_methods": {"eV": 0.98, "percent_of_their_mean": 50}, "zero-point_change_eV": -0.1, "rates": {"100 °C": {"prefactor_THz": 480.0, "log10_of_the_rate_per_second": {"DD-PBE0": -12.6}}, "250 °C": {"prefactor_THz": 320.0, "log10_of_the_rate_per_second": {"DD-PBE0": -5.0}}, "400 °C": {"prefactor_THz": 270.0, "log10_of_the_rate_per_second": {"DD-PBE0": -0.7}}}, "notes": ["At the saddle, in r²SCAN, HSE06, HISS and relaxed HSE06, the highest filled level lies over the conduction edge or within 0.3 eV of it, so in a larger cell the band may take its electrons."]}, {"hop": "the vacancy moves", "saddles_on_the_way": 1, "film's_change": {"furthest_move": "O by 2.37 Å", "move_over_0.5_Å": "3 O, 2 Zn and 2 Ga", "bonds_broken": "1 Ga–O and 1 Zn–O", "bonds_made": "3 In–O, 1 Ga–O and 1 Zn–O"}, "saddle": {"its_unstable_mode_moves_most": "O", "moving_O's_metals": "Ga at 1.81 Å (4 O), Zn at 2.16 Å (4 O), In at 2.32 Å (6 O)", "imaginary_wavenumber_cm⁻¹": 240}, "end": {"trapped_electrons": {"of_the_highest_filled_level": "Ga with 3 O has 19% (and gains 0.71 e), Zn with 2 O has 19% (and gains 0.46 e)", "closest_of_those_metals": "Ga–Zn at 2.46 Å, against 3.36 in the perfect film"}, "metals_about_the_emptied_site": "Ga2Zn"}, "end_over_the_start_eV": {"r²SCAN": 0.79, "HSE06": 0.88, "DD-PBE0": 0.91, "HISS": 1.01, "HSE06, relaxed": 0.9}, "barrier_eV": {"r²SCAN": 2.28, "HSE06": 2.66, "DD-PBE0": 2.86, "HISS": 3.38, "HSE06, relaxed": 2.67}, "barrier's_range_across_methods": {"eV": 1.1, "percent_of_their_mean": 40}, "zero-point_change_eV": -0.13, "rates": {"100 °C": {"prefactor_THz": 14000.0, "log10_of_the_rate_per_second": {"DD-PBE0": -22.4}}, "250 °C": {"prefactor_THz": 9000.0, "log10_of_the_rate_per_second": {"DD-PBE0": -11.6}}, "400 °C": {"prefactor_THz": 7400.0, "log10_of_the_rate_per_second": {"DD-PBE0": -5.5}}}, "notes": ["At the saddle, in r²SCAN, HSE06, HISS and relaxed HSE06, the highest filled level lies over the conduction edge or within 0.3 eV of it, so in a larger cell the band may take its electrons.", "At the saddle, in HISS, two electrons are unpaired, though the structure was found without spin.", "At the saddle, the program warns of gap_may_close in HISS.", "Its prefactor is unusually large, as the modes are much softer at the saddle. The harmonic rate may be too high."]}]}], "note_on_the_runs": "A run of rough relaxations has up to four, with the time of all and the steps of the longest.", "run_times": ["rough r²SCAN relaxations of a search, in our DFT code, 14 runs (167 atoms): 57 to 473 s each on 8 vCPUs (AMD EPYC).", "rough r²SCAN bands, with their saddles and descents, in our DFT code, 177 runs (167 atoms): 99 to 2,462 s each on 8 vCPUs (AMD EPYC, AMD EPYC 9755, Intel Xeon).", "rough r²SCAN relaxations of a search, in our DFT code, 9 runs (167 atoms): 494 to 1,082 s each on 4 vCPUs (AMD EPYC, Intel Xeon).", "r²SCAN saddle search and single point, in our DFT code, 6 runs (167 atoms): 209 to 474 s each on 8 vCPUs (AMD EPYC, Intel Xeon).", "a rough r²SCAN saddle and its descents, in our DFT code, 2 runs (167 atoms): 386 to 410 s each on 4 vCPUs (AMD EPYC).", "single points in HSE06, DD-PBE0, HISS, with the search for lower states, in our DFT code, 7 runs (167 atoms): 38 to 119 s each on one H100.", "HSE06 saddle search and single point, in our DFT code, 4 runs (167 atoms): 28 to 47 s each on one H100.", "r²SCAN relaxation and single point, in our DFT code, 5 runs (167 atoms): 157 to 331 s each on 8 vCPUs (AMD EPYC, Intel Xeon).", "HSE06 relaxation and single point, in our DFT code, 3 runs (167 atoms): 21 to 30 s each on one H100.", "the whole cell's rough r²SCAN force constants, by finite differences, in our DFT code, 9 runs (167 atoms): 165 to 186 s each on one H100.", "single points in HSE06, DD-PBE0, HISS, with the search for lower states, in our DFT code, 3 runs (167 atoms): 44 to 193 s each on one H200.", "HSE06 relaxation and single point, in our DFT code, 2 runs (167 atoms): 24 to 28 s each on one H200.", "the whole cell's rough r²SCAN force constants, by finite differences, in our DFT code, 2 runs (167 atoms): 167 to 170 s each on one H200.", "HSE06 saddle search and single point, in our DFT code (167 atoms): 31 s on one H200.", "single points in r²SCAN, HSE06, DD-PBE0, HISS, with the search for lower states, in our DFT code, 7 runs (167 atoms): 40 to 42 s each on one H100."]}